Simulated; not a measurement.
{"series": "Thermal ALD on NiSi(111) from NiCp(NO)", "what_changes": "the co-reactant", "about": "These values are gathered from the members' own records, and the series may have further members that aren't given here. A pair of members is compared in the methods that have both. The methods disagree on it if two put it in opposite orders, each by more than any stated margin, and it's otherwise too close to tell if one is within that margin. Signs are counted likewise. A percentage is null where the mean size is within the margin. Agreement between methods doesn't show that they're right.", "quantities": [{"quantity": "the width of the film's window of self-limited growth up to 400 °C, in K (25 for each temperature in it)", "methods_and_checks": ["Our own mean-field simulations of thermal ALD on one face of the film, every 25 °C from 50 to 650 °C, with rate constants from plane-wave DFT: rev-vdW-DF2's structures and vibrations, and each functional's single points. Doses are 10 Pa of the precursor for 2 s and 100 Pa of each co-reactant for 10 s. optB88-vdW is close kin to rev-vdW-DF2, and RPBE has no dispersion, which can give a molecule a false barrier to landing. The model has only the film's own surface and buries free carbon only where a quantity says so, so it can miss the decomposition that ends a real window. It assumes that by-products never return, so that an uphill cycle can run, that a dose of Si or B limits itself, and that just one layer of a compound film can react in a cycle, and mixes freely. It also assumes that H and a co-reactant's own species don't crowd the precursor's, though in DFT's layers they do. Many windows rest on that, so a note gives rev-vdW-DF2's value with shared crowding where it differs. Each cycle has its own list of steps, whose choice can change a carbon-bearing precursor's growth hundreds of times, and decide whether there is any. A full layer can jam, since a step's products need their whole size in it, which can give a false lack of growth. Growth can be very sensitive to those sizes: making one residue 7% smaller cut one cycle's a hundredfold, and giving fragments that differ only in H their own sizes, in place of one, moved some onsets by over 200 K, in several functionals alike. Growth counts as the film's where it's near its composition, the precursor doesn't go on depositing with its residues, and no one foreign solid stays favoured, with over one atom a nm² of its foreign elements on the face, through all the doses (in unlimited growth, the precursor's) of the last cycle, or of most of the last ones where they swing. One usually is after some dose, so a real film may be impure. Growth doesn't count as self-limited where a longer dose of the precursor, or of a co-reactant with Al or Zn, was found to raise the deposit steeply, to several layers. All four functionals put every checked deposition from a halide, a carbonyl or RuO4 too far uphill, by about half of its enthalpy's mean size, so a lack of growth, or etching, may be false even where they agree. This model missed our pass mark against published processes (70% of each outcome right, and temperatures within 50 K, better than guessing their median and 75% in order). So did an earlier version, whose cases guided its changes. It ran at its own doses, on flat faces, and is fitted to no case, but wasn't built blind to any. Growth counted, self-limited or not, at any temperature that the paper tried, unless one foreign solid stayed favoured. The figures are rev-vdW-DF2's. Its new cases are too few for a pass. Of 6 processes that grew the metal, it grew it in 3, but all of those are just old cases with one more dose. In 6 that grew an oxide or a nitride, it grew no metal, but nothing else either. For 7 precursors, its temperatures of decomposition were a mean 219 K from the published ones (42% of the absolute temperature; +162 K with its sign), or 120 K (23%; +40 K) if their carbon can become graphite, against 85 K for guessing their median. Many of the published ones are only upper bounds, and one is disputed. On the old cases, which are no test of the changes, it grew the metal in 19 of the 24 that did (RPBE in 4, and rev-vdW-DF2 in 2 if every adsorbate crowds every other), and wrongly in 3 of the 11 that didn't. It was off by 78 K (16%; +58 K) in 18 lowest reported temperatures of growth, against 47 K for guessing, and by 267 K (50%; +255 K) in 8 of decomposition, or 126 K (24%; +37 K) with graphite, against 86 K. Temperatures outside 50 to 650 °C count as those ends, and without graphite 9 of the 15 precursors didn't decompose below 650 °C. Most of the processes that grew the metal burn the ligands of Ru, Rh or Ir, and none confirms the model's growth from a chloride, or of a silicide or an aluminide. The model also missed our pass mark on published processes for Co, Cu, Ni, Pt, W and four nitrides, with no silicide or aluminide among them. They were listed beforehand, but the model was then changed after runs on closely related cycles, and a few weren't calculated. In rev-vdW-DF2 it grew the metal in 13 of 15 that did (7 if every adsorbate crowds every other, and 4 in RPBE), though two of those were only a Cu precursor's own decomposition. The count stayed at 13 until more of nitrogen's steps were added, which made it 14, but that came after these results had been seen, so the gain is no test. It grew the metal in just 2 of 12 more that had been set aside as poorer tests. It grew a conducting nitride in 2 of 10 that did, and only from 450 °C. Of 28 that gave an oxide, another nitride or nothing, it wrongly grew the conductor in 11 (4 with that crowding), and nothing in 14. With O₂ or O₃ as the only co-reactant, all 12 processes of Co, Cu, Ni and W really gave oxides, but it gave the metal in 7. It was off by a mean 122 K (23% of the absolute temperature; +89 K with its sign) in 11 lowest reported temperatures of growth, most of all on the nitrides, against 79 K for guessing their median. In 11 temperatures of decomposition, many only bounds and none on Cu or Ni, it was off by 264 K (51%; +264 K), or 135 K (26%; +84 K) with graphite, against 66 K. Those figures count as 650 °C the 2 that didn't grow below that, and the 7 that didn't decompose (1 with graphite)."], "members": [{"member": "Si2Cl6 and then H2", "note": "The precursor's carbon has no sink in the model's main runs, so any that stays shuts the face, and limits the growth by assumption. A lack of deposition by the precursor alone, or a window's upper end, is therefore no sign that it's stable. In the other limit, if its carbon can also become graphite with no barrier, which may be too easy, the precursor alone still stops up to 650 °C in rev-vdW-DF2. Other residues, or fragments that don't reach bare C, can still shut the face, so that is no sign of stability either. Near or below the simulated amounts of N* and O*, DFT's layers rebuild the face or react, so their saturation is unsure, and a real face may go on reacting.", "rev-vdW-DF2": 0.0, "r²SCAN+rVV10": 0.0, "optB88-vdW": 0.0, "RPBE": 0.0}, {"member": "Si2H6", "note": "The precursor's carbon has no sink in the model's main runs, so any that stays shuts the face, and limits the growth by assumption. A lack of deposition by the precursor alone, or a window's upper end, is therefore no sign that it's stable. In the other limit, if its carbon can also become graphite with no barrier, which may be too easy, the precursor alone still stops up to 650 °C in rev-vdW-DF2. Other residues, or fragments that don't reach bare C, can still shut the face, so that is no sign of stability either. Near or below the simulated amounts of N* and O*, DFT's layers rebuild the face or react, so their saturation is unsure, and a real face may go on reacting.", "rev-vdW-DF2": 0.0, "r²SCAN+rVV10": 0.0, "optB88-vdW": 0.0, "RPBE": 0.0}, {"member": "Si3H8", "note": "The precursor's carbon has no sink in the model's main runs, so any that stays shuts the face, and limits the growth by assumption. A lack of deposition by the precursor alone, or a window's upper end, is therefore no sign that it's stable. In the other limit, if its carbon can also become graphite with no barrier, which may be too easy, the precursor alone still stops up to 650 °C in rev-vdW-DF2. Other residues, or fragments that don't reach bare C, can still shut the face, so that is no sign of stability either. Near or below the simulated amounts of N* and O*, DFT's layers rebuild the face or react, so their saturation is unsure, and a real face may go on reacting.", "rev-vdW-DF2": 0.0, "r²SCAN+rVV10": 0.0, "optB88-vdW": 0.0, "RPBE": 0.0}, {"member": "SiCl4 and then H2", "note": "The precursor's carbon has no sink in the model's main runs, so any that stays shuts the face, and limits the growth by assumption. A lack of deposition by the precursor alone, or a window's upper end, is therefore no sign that it's stable. In the other limit, if its carbon can also become graphite with no barrier, which may be too easy, the precursor alone still stops up to 650 °C in rev-vdW-DF2. Other residues, or fragments that don't reach bare C, can still shut the face, so that is no sign of stability either. Near or below the simulated amounts of N* and O*, DFT's layers rebuild the face or react, so their saturation is unsure, and a real face may go on reacting.", "rev-vdW-DF2": 0.0, "r²SCAN+rVV10": 0.0, "optB88-vdW": 0.0, "RPBE": 0.0}, {"member": "SiH2Cl2", "note": "The precursor's carbon has no sink in the model's main runs, so any that stays shuts the face, and limits the growth by assumption. A lack of deposition by the precursor alone, or a window's upper end, is therefore no sign that it's stable. In the other limit, if its carbon can also become graphite with no barrier, which may be too easy, the precursor alone still stops up to 650 °C in rev-vdW-DF2. Other residues, or fragments that don't reach bare C, can still shut the face, so that is no sign of stability either. Near or below the simulated amounts of N* and O*, DFT's layers rebuild the face or react, so their saturation is unsure, and a real face may go on reacting.", "rev-vdW-DF2": 0.0, "r²SCAN+rVV10": 0.0, "optB88-vdW": 0.0, "RPBE": 0.0}, {"member": "SiH2I2", "note": "The precursor's carbon has no sink in the model's main runs, so any that stays shuts the face, and limits the growth by assumption. A lack of deposition by the precursor alone, or a window's upper end, is therefore no sign that it's stable. In the other limit, if its carbon can also become graphite with no barrier, which may be too easy, the precursor alone still stops up to 650 °C in rev-vdW-DF2. Other residues, or fragments that don't reach bare C, can still shut the face, so that is no sign of stability either. Near or below the simulated amounts of N* and O*, DFT's layers rebuild the face or react, so their saturation is unsure, and a real face may go on reacting.", "rev-vdW-DF2": 0.0, "r²SCAN+rVV10": 0.0, "optB88-vdW": 0.0, "RPBE": 0.0}, {"member": "SiH3CH3", "note": "The precursor's carbon has no sink in the model's main runs, so any that stays shuts the face, and limits the growth by assumption. A lack of deposition by the precursor alone, or a window's upper end, is therefore no sign that it's stable. In the other limit, if its carbon can also become graphite with no barrier, which may be too easy, the precursor alone still stops up to 650 °C in rev-vdW-DF2. Other residues, or fragments that don't reach bare C, can still shut the face, so that is no sign of stability either. Near or below the simulated amounts of N* and O*, DFT's layers rebuild the face or react, so their saturation is unsure, and a real face may go on reacting.", "rev-vdW-DF2": 0.0, "r²SCAN+rVV10": 0.0, "optB88-vdW": 0.0, "RPBE": 0.0}, {"member": "SiH3Cl", "note": "The precursor's carbon has no sink in the model's main runs, so any that stays shuts the face, and limits the growth by assumption. A lack of deposition by the precursor alone, or a window's upper end, is therefore no sign that it's stable. In the other limit, if its carbon can also become graphite with no barrier, which may be too easy, the precursor alone still stops up to 650 °C in rev-vdW-DF2. Other residues, or fragments that don't reach bare C, can still shut the face, so that is no sign of stability either. Near or below the simulated amounts of N* and O*, DFT's layers rebuild the face or react, so their saturation is unsure, and a real face may go on reacting.", "rev-vdW-DF2": 0.0, "r²SCAN+rVV10": 0.0, "optB88-vdW": 0.0, "RPBE": 0.0}, {"member": "SiH3N(CH3)2", "note": "The precursor's carbon has no sink in the model's main runs, so any that stays shuts the face, and limits the growth by assumption. A lack of deposition by the precursor alone, or a window's upper end, is therefore no sign that it's stable. In the other limit, if its carbon can also become graphite with no barrier, which may be too easy, the precursor alone still stops up to 650 °C in rev-vdW-DF2. Other residues, or fragments that don't reach bare C, can still shut the face, so that is no sign of stability either. Near or below the simulated amounts of (Cp)*, N* and O*, DFT's layers rebuild the face or react, so their saturation is unsure, and a real face may go on reacting.", "rev-vdW-DF2": 0.0, "r²SCAN+rVV10": 0.0, "optB88-vdW": 0.0, "RPBE": 0.0}, {"member": "SiH4", "note": "The precursor's carbon has no sink in the model's main runs, so any that stays shuts the face, and limits the growth by assumption. A lack of deposition by the precursor alone, or a window's upper end, is therefore no sign that it's stable. In the other limit, if its carbon can also become graphite with no barrier, which may be too easy, the precursor alone still stops up to 650 °C in rev-vdW-DF2. Other residues, or fragments that don't reach bare C, can still shut the face, so that is no sign of stability either. Near or below the simulated amounts of N* and O*, DFT's layers rebuild the face or react, so their saturation is unsure, and a real face may go on reacting.", "rev-vdW-DF2": 0.0, "r²SCAN+rVV10": 0.0, "optB88-vdW": 0.0, "RPBE": 0.0}, {"member": "SiH4 and then H2", "note": "The precursor's carbon has no sink in the model's main runs, so any that stays shuts the face, and limits the growth by assumption. A lack of deposition by the precursor alone, or a window's upper end, is therefore no sign that it's stable. In the other limit, if its carbon can also become graphite with no barrier, which may be too easy, the precursor alone still stops up to 650 °C in rev-vdW-DF2. Other residues, or fragments that don't reach bare C, can still shut the face, so that is no sign of stability either. Near or below the simulated amounts of N* and O*, DFT's layers rebuild the face or react, so their saturation is unsure, and a real face may go on reacting.", "rev-vdW-DF2": 0.0, "r²SCAN+rVV10": 0.0, "optB88-vdW": 0.0, "RPBE": 0.0}, {"member": "SiHCl3 and then H2", "note": "The precursor's carbon has no sink in the model's main runs, so any that stays shuts the face, and limits the growth by assumption. A lack of deposition by the precursor alone, or a window's upper end, is therefore no sign that it's stable. In the other limit, if its carbon can also become graphite with no barrier, which may be too easy, the precursor alone still stops up to 650 °C in rev-vdW-DF2. Other residues, or fragments that don't reach bare C, can still shut the face, so that is no sign of stability either. Near or below the simulated amounts of N* and O*, DFT's layers rebuild the face or react, so their saturation is unsure, and a real face may go on reacting.", "rev-vdW-DF2": 0.0, "r²SCAN+rVV10": 0.0, "optB88-vdW": 0.0, "RPBE": 0.0}], "agreement": {"margin": 25.0, "all methods but RPBE": {"on_each_member's_sign": {"agree": 0, "disagree": 0, "too_close_to_tell": 12}, "on_each_pair's_order": {"agree": 0, "disagree": 0, "too_close_to_tell": 66}}, "all methods": {"on_each_member's_sign": {"agree": 0, "disagree": 0, "too_close_to_tell": 12}, "on_each_pair's_order": {"agree": 0, "disagree": 0, "too_close_to_tell": 66}}, "r²SCAN+rVV10 against rev-vdW-DF2": {"on_each_member's_sign": {"agree": 0, "disagree": 0, "too_close_to_tell": 12}, "on_each_pair's_order": {"agree": 0, "disagree": 0, "too_close_to_tell": 66}, "mean_difference": 0.0, "mean_absolute_difference_as_percent_of_the_mean_size": null, "mean_absolute_difference_in_changes_between_members_as_percent_of_their_mean_size": null}, "optB88-vdW against rev-vdW-DF2": {"on_each_member's_sign": {"agree": 0, "disagree": 0, "too_close_to_tell": 12}, "on_each_pair's_order": {"agree": 0, "disagree": 0, "too_close_to_tell": 66}, "mean_difference": 0.0, "mean_absolute_difference_as_percent_of_the_mean_size": null, "mean_absolute_difference_in_changes_between_members_as_percent_of_their_mean_size": null}, "RPBE against rev-vdW-DF2": {"on_each_member's_sign": {"agree": 0, "disagree": 0, "too_close_to_tell": 12}, "on_each_pair's_order": {"agree": 0, "disagree": 0, "too_close_to_tell": 66}, "mean_difference": 0.0, "mean_absolute_difference_as_percent_of_the_mean_size": null, "mean_absolute_difference_in_changes_between_members_as_percent_of_their_mean_size": null}}}]}